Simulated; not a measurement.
{"series": "Thermal ALD on Rh(111) with CH3CH2OH", "what_changes": "the metal's precursor", "about": "These values are gathered from the members' own records, and the series may have further members that aren't given here. A pair of members is compared in the methods that have both. The methods disagree on it if two put it in opposite orders, each by more than any stated margin, and it's otherwise too close to tell if one is within that margin. Signs are counted likewise. A percentage is null where the mean size is within the margin. Agreement between methods doesn't show that they're right.", "quantities": [{"quantity": "the lowest temperature at which the film grows, limited or not, in K", "methods_and_checks": ["Our own mean-field simulations of thermal ALD on one face of the film, every 25 °C from 50 to 650 °C, with rate constants from plane-wave DFT: rev-vdW-DF2's structures and vibrations, and each functional's single points. Doses are 10 Pa of the precursor for 2 s and 100 Pa of each co-reactant for 10 s. optB88-vdW is close kin to rev-vdW-DF2, and RPBE has no dispersion, which can give a molecule a false barrier to landing. The model has only the film's own surface and buries free carbon only where a quantity says so, so it can miss the decomposition that ends a real window. It assumes that by-products never return, so that an uphill cycle can run, that a dose of Si or B limits itself, and that just one layer of a compound film can react in a cycle, and mixes freely. It also assumes that H and a co-reactant's own species don't crowd the precursor's, though in DFT's layers they do. Many windows rest on that, so a note gives rev-vdW-DF2's value with shared crowding where it differs. Each cycle has its own list of steps, whose choice can change a carbon-bearing precursor's growth hundreds of times, and decide whether there is any. A full layer can jam, since a step's products need their whole size in it, which can give a false lack of growth. Growth can be very sensitive to those sizes: making one residue 7% smaller cut one cycle's a hundredfold, and giving fragments that differ only in H their own sizes, in place of one, moved some onsets by over 200 K, in several functionals alike. Growth counts as the film's where it's near its composition, the precursor doesn't go on depositing with its residues, and no one foreign solid stays favoured, with over one atom a nm² of its foreign elements on the face, through all the doses (in unlimited growth, the precursor's) of the last cycle, or of most of the last ones where they swing. One usually is after some dose, so a real film may be impure. Growth doesn't count as self-limited where a longer dose of the precursor, or of a co-reactant with Al or Zn, was found to raise the deposit steeply, to several layers. All four functionals put every checked deposition from a halide, a carbonyl or RuO4 too far uphill, by about half of its enthalpy's mean size, so a lack of growth, or etching, may be false even where they agree. This model missed our pass mark against published processes (70% of each outcome right, and temperatures within 50 K, better than guessing their median and 75% in order). So did an earlier version, whose cases guided its changes. It ran at its own doses, on flat faces, and is fitted to no case, but wasn't built blind to any. Growth counted, self-limited or not, at any temperature that the paper tried, unless one foreign solid stayed favoured. The figures are rev-vdW-DF2's. Its new cases are too few for a pass. Of 6 processes that grew the metal, it grew it in 3, but all of those are just old cases with one more dose. In 6 that grew an oxide or a nitride, it grew no metal, but nothing else either. For 7 precursors, its temperatures of decomposition were a mean 219 K from the published ones (42% of the absolute temperature; +162 K with its sign), or 120 K (23%; +40 K) if their carbon can become graphite, against 85 K for guessing their median. Many of the published ones are only upper bounds, and one is disputed. On the old cases, which are no test of the changes, it grew the metal in 19 of the 24 that did (RPBE in 4, and rev-vdW-DF2 in 2 if every adsorbate crowds every other), and wrongly in 3 of the 11 that didn't. It was off by 78 K (16%; +58 K) in 18 lowest reported temperatures of growth, against 47 K for guessing, and by 267 K (50%; +255 K) in 8 of decomposition, or 126 K (24%; +37 K) with graphite, against 86 K. Temperatures outside 50 to 650 °C count as those ends, and without graphite 9 of the 15 precursors didn't decompose below 650 °C. Most of the processes that grew the metal burn the ligands of Ru, Rh or Ir, and none confirms the model's growth from a chloride, or of a silicide or an aluminide. The model also missed our pass mark on published processes for Co, Cu, Ni, Pt, W and four nitrides, with no silicide or aluminide among them. They were listed beforehand, but the model was then changed after runs on closely related cycles, and a few weren't calculated. In rev-vdW-DF2 it grew the metal in 13 of 15 that did (7 if every adsorbate crowds every other, and 4 in RPBE), though two of those were only a Cu precursor's own decomposition. The count stayed at 13 until more of nitrogen's steps were added, which made it 14, but that came after these results had been seen, so the gain is no test. It grew the metal in just 2 of 12 more that had been set aside as poorer tests. It grew a conducting nitride in 2 of 10 that did, and only from 450 °C. Of 28 that gave an oxide, another nitride or nothing, it wrongly grew the conductor in 11 (4 with that crowding), and nothing in 14. With O₂ or O₃ as the only co-reactant, all 12 processes of Co, Cu, Ni and W really gave oxides, but it gave the metal in 7. It was off by a mean 122 K (23% of the absolute temperature; +89 K with its sign) in 11 lowest reported temperatures of growth, most of all on the nitrides, against 79 K for guessing their median. In 11 temperatures of decomposition, many only bounds and none on Cu or Ni, it was off by 264 K (51%; +264 K), or 135 K (26%; +84 K) with graphite, against 66 K. Those figures count as 650 °C the 2 that didn't grow below that, and the 7 that didn't decompose (1 with graphite)."], "members": [{"member": "Rh(C2H4)2(acac)", "note": "None up to 923 K in rev-vdW-DF2, r²SCAN+rVV10, optB88-vdW and RPBE. The cycles already deposit from 923 K in rev-vdW-DF2 (solid C), 748 K in r²SCAN+rVV10 (solid C) and 648 K in optB88-vdW (solid C), and only the favouring of that solid keeps this from counting. How much of it would form wasn't calculated. The precursor's carbon has no sink in the model's main runs, so any that stays shuts the face, and limits the growth by assumption. A lack of deposition by the precursor alone, or a window's upper end, is therefore no sign that it's stable. In the other limit, if its carbon can also become graphite with no barrier, which may be too easy, the precursor alone first goes on depositing at 150 °C in rev-vdW-DF2. Only bare C atoms and chains become graphite, so any other fragments can jam the face, and delay that by over 100 K. Near or below the simulated amounts of CHC*, DFT's layers rebuild the face or react, so their saturation is unsure, and a real face may go on reacting."}, {"member": "Rh(C2H4)2Cp", "note": "None up to 923 K in rev-vdW-DF2, r²SCAN+rVV10, optB88-vdW and RPBE. The cycles already deposit from 898 K in optB88-vdW (solid C), and only the favouring of that solid keeps this from counting. How much of it would form wasn't calculated. The precursor's carbon has no sink in the model's main runs, so any that stays shuts the face, and limits the growth by assumption. A lack of deposition by the precursor alone, or a window's upper end, is therefore no sign that it's stable. In the other limit, if its carbon can also become graphite with no barrier, which may be too easy, the precursor alone first goes on depositing at 350 °C in rev-vdW-DF2. Only bare C atoms and chains become graphite, so any other fragments can jam the face, and delay that by over 100 K."}, {"member": "Rh(CH2CHCH2)(CO)2", "note": "None up to 923 K in rev-vdW-DF2, r²SCAN+rVV10, optB88-vdW and RPBE. The cycles already deposit from 498 K in rev-vdW-DF2 (solid C), 498 K in r²SCAN+rVV10 (solid C), 473 K in optB88-vdW (solid C) and 473 K in RPBE (solid C), and only the favouring of that solid keeps this from counting. How much of it would form wasn't calculated. The precursor's carbon has no sink in the model's main runs, so any that stays shuts the face, and limits the growth by assumption. A lack of deposition by the precursor alone, or a window's upper end, is therefore no sign that it's stable. In the other limit, if its carbon can also become graphite with no barrier, which may be too easy, the precursor alone first goes on depositing at 200 °C in rev-vdW-DF2. Only bare C atoms and chains become graphite, so any other fragments can jam the face, and delay that by over 100 K."}, {"member": "Rh(CH2CHCH2)3", "note": "None up to 923 K in rev-vdW-DF2, r²SCAN+rVV10, optB88-vdW and RPBE. How much of it would form wasn't calculated. As the precursor lands, a ligand already lets go of much of its hold on the metal, so its binding includes that, and its first barriers aren't those of the whole molecule. Whether a search finds such a form is partly chance, and can make similar precursors' binding differ by over 2 eV. The precursor's carbon has no sink in the model's main runs, so any that stays shuts the face, and limits the growth by assumption. A lack of deposition by the precursor alone, or a window's upper end, is therefore no sign that it's stable. In the other limit, if its carbon can also become graphite with no barrier, which may be too easy, the precursor alone first goes on depositing at 175 °C in rev-vdW-DF2. Only bare C atoms and chains become graphite, so any other fragments can jam the face, and delay that by over 100 K."}, {"member": "Rh(CH2CHCHCH2)Cp", "note": "None up to 923 K in rev-vdW-DF2, r²SCAN+rVV10, optB88-vdW and RPBE. The cycles already deposit from 798 K in rev-vdW-DF2 (solid C), 823 K in r²SCAN+rVV10 (solid C) and 773 K in optB88-vdW (solid C), and only the favouring of that solid keeps this from counting. How much of it would form wasn't calculated. As the precursor lands, a ligand already lets go of much of its hold on the metal, so its binding includes that, and its first barriers aren't those of the whole molecule. Whether a search finds such a form is partly chance, and can make similar precursors' binding differ by over 2 eV. The precursor's carbon has no sink in the model's main runs, so any that stays shuts the face, and limits the growth by assumption. A lack of deposition by the precursor alone, or a window's upper end, is therefore no sign that it's stable. In the other limit, if its carbon can also become graphite with no barrier, which may be too easy, the precursor alone first goes on depositing at 450 °C in rev-vdW-DF2. Only bare C atoms and chains become graphite, so any other fragments can jam the face, and delay that by over 100 K."}, {"member": "Rh(EtCp)(CO)2", "note": "None up to 923 K in rev-vdW-DF2, r²SCAN+rVV10, optB88-vdW and RPBE. The cycles already deposit from 748 K in rev-vdW-DF2 (solid C), 823 K in r²SCAN+rVV10 (solid C), 598 K in optB88-vdW (solid C) and 348 K in RPBE (solid C), and only the favouring of that solid keeps this from counting. How much of it would form wasn't calculated. The precursor's carbon has no sink in the model's main runs, so any that stays shuts the face, and limits the growth by assumption. A lack of deposition by the precursor alone, or a window's upper end, is therefore no sign that it's stable. In the other limit, if its carbon can also become graphite with no barrier, which may be too easy, the precursor alone first goes on depositing at 325 °C in rev-vdW-DF2. Only bare C atoms and chains become graphite, so any other fragments can jam the face, and delay that by over 100 K. Growth counts as self-limited at 125 °C in RPBE, though it's unlimited at a lower temperature. Only thresholds tell the two apart, so it may still rise in step with the dose."}, {"member": "Rh(EtCp)(chd)", "note": "None up to 923 K in rev-vdW-DF2, r²SCAN+rVV10, optB88-vdW and RPBE. The cycles already deposit from 898 K in optB88-vdW (solid C), and only the favouring of that solid keeps this from counting. How much of it would form wasn't calculated. The precursor's carbon has no sink in the model's main runs, so any that stays shuts the face, and limits the growth by assumption. A lack of deposition by the precursor alone, or a window's upper end, is therefore no sign that it's stable. In the other limit, if its carbon can also become graphite with no barrier, which may be too easy, the precursor alone first goes on depositing at 325 °C in rev-vdW-DF2. Only bare C atoms and chains become graphite, so any other fragments can jam the face, and delay that by over 100 K."}, {"member": "Rh(EtCp)(cod)", "note": "None up to 923 K in rev-vdW-DF2, r²SCAN+rVV10, optB88-vdW and RPBE. The precursor's carbon has no sink in the model's main runs, so any that stays shuts the face, and limits the growth by assumption. A lack of deposition by the precursor alone, or a window's upper end, is therefore no sign that it's stable. In the other limit, if its carbon can also become graphite with no barrier, which may be too easy, the precursor alone first goes on depositing at 325 °C in rev-vdW-DF2. Only bare C atoms and chains become graphite, so any other fragments can jam the face, and delay that by over 100 K."}, {"member": "Rh(Me-amd)(CO)2", "note": "None up to 923 K in rev-vdW-DF2, r²SCAN+rVV10 and optB88-vdW. How much of it would form wasn't calculated. The precursor's carbon has no sink in the model's main runs, so any that stays shuts the face, and limits the growth by assumption. A lack of deposition by the precursor alone, or a window's upper end, is therefore no sign that it's stable. In the other limit, if its carbon can also become graphite with no barrier, which may be too easy, the precursor alone first goes on depositing at 275 °C in rev-vdW-DF2. Only bare C atoms and chains become graphite, so any other fragments can jam the face, and delay that by over 100 K. Growth counts as self-limited at 150 to 375 °C in RPBE, though it's unlimited at a lower temperature. Only thresholds tell the two apart, so it may still rise in step with the dose.", "RPBE": 348.0}, {"member": "Rh(MeCp)(chd)", "note": "None up to 923 K in rev-vdW-DF2, r²SCAN+rVV10, optB88-vdW and RPBE. The cycles already deposit from 898 K in rev-vdW-DF2 (solid C) and 823 K in optB88-vdW (solid C), and only the favouring of that solid keeps this from counting. How much of it would form wasn't calculated. The precursor's carbon has no sink in the model's main runs, so any that stays shuts the face, and limits the growth by assumption. A lack of deposition by the precursor alone, or a window's upper end, is therefore no sign that it's stable. In the other limit, if its carbon can also become graphite with no barrier, which may be too easy, the precursor alone first goes on depositing at 375 °C in rev-vdW-DF2. Only bare C atoms and chains become graphite, so any other fragments can jam the face, and delay that by over 100 K."}, {"member": "Rh(acac)(CO)2", "note": "None up to 923 K in rev-vdW-DF2, r²SCAN+rVV10, optB88-vdW and RPBE. How much of it would form wasn't calculated. The precursor's carbon has no sink in the model's main runs, so any that stays shuts the face, and limits the growth by assumption. A lack of deposition by the precursor alone, or a window's upper end, is therefore no sign that it's stable. In the other limit, if its carbon can also become graphite with no barrier, which may be too easy, the precursor alone first goes on depositing at 150 °C in rev-vdW-DF2. Only bare C atoms and chains become graphite, so any other fragments can jam the face, and delay that by over 100 K. Near or below the simulated amounts of CHC*, DFT's layers rebuild the face or react, so their saturation is unsure, and a real face may go on reacting."}, {"member": "Rh(acac)(cod)", "note": "None up to 923 K in rev-vdW-DF2, r²SCAN+rVV10, optB88-vdW and RPBE. The precursor's carbon has no sink in the model's main runs, so any that stays shuts the face, and limits the growth by assumption. A lack of deposition by the precursor alone, or a window's upper end, is therefore no sign that it's stable. In the other limit, if its carbon can also become graphite with no barrier, which may be too easy, the precursor alone first goes on depositing at 375 °C in rev-vdW-DF2. Only bare C atoms and chains become graphite, so any other fragments can jam the face, and delay that by over 100 K."}, {"member": "Rh(acac)3", "note": "None up to 923 K in rev-vdW-DF2, r²SCAN+rVV10, optB88-vdW and RPBE. The precursor's carbon has no sink in the model's main runs, so any that stays shuts the face, and limits the growth by assumption. A lack of deposition by the precursor alone, or a window's upper end, is therefore no sign that it's stable. In the other limit, if its carbon can also become graphite with no barrier, which may be too easy, the precursor alone first goes on depositing at 225 °C in rev-vdW-DF2. Only bare C atoms and chains become graphite, so any other fragments can jam the face, and delay that by over 100 K."}, {"member": "Rh(cod)Cp", "note": "None up to 923 K in rev-vdW-DF2, r²SCAN+rVV10, optB88-vdW and RPBE. The cycles already deposit from 923 K in optB88-vdW (solid C), and only the favouring of that solid keeps this from counting. How much of it would form wasn't calculated. The precursor's carbon has no sink in the model's main runs, so any that stays shuts the face, and limits the growth by assumption. A lack of deposition by the precursor alone, or a window's upper end, is therefore no sign that it's stable. In the other limit, if its carbon can also become graphite with no barrier, which may be too easy, the precursor alone first goes on depositing at 375 °C in rev-vdW-DF2. Only bare C atoms and chains become graphite, so any other fragments can jam the face, and delay that by over 100 K."}, {"member": "Rh(hfac)(CO)2", "note": "None up to 923 K in rev-vdW-DF2, r²SCAN+rVV10, optB88-vdW and RPBE. The cycles already deposit from 823 K in rev-vdW-DF2 (solid C), 873 K in r²SCAN+rVV10 (solid C) and 798 K in optB88-vdW (solid C), and only the favouring of that solid keeps this from counting. How much of it would form wasn't calculated. The precursor's carbon has no sink in the model's main runs, so any that stays shuts the face, and limits the growth by assumption. A lack of deposition by the precursor alone, or a window's upper end, is therefore no sign that it's stable. In the other limit, if its carbon can also become graphite with no barrier, which may be too easy, the precursor alone still stops up to 650 °C in rev-vdW-DF2. Other residues, or fragments that don't reach bare C, can still shut the face, so that is no sign of stability either."}, {"member": "RhCl3", "note": "In rev-vdW-DF2, if it is as volatile as RhI3, RhCl3's dose is over 10,000 times its vapour pressure at 50 to 575 °C, so it would probably just condense there. The model doesn't let it, so any growth there may be false.", "rev-vdW-DF2": 498.0, "optB88-vdW": 523.0, "RPBE": 423.0}, {"member": "RhCp(CO)2", "note": "None up to 923 K in rev-vdW-DF2, r²SCAN+rVV10, optB88-vdW and RPBE. The cycles already deposit from 898 K in rev-vdW-DF2 (solid C) and 873 K in optB88-vdW (solid C), and only the favouring of that solid keeps this from counting. How much of it would form wasn't calculated. The precursor's carbon has no sink in the model's main runs, so any that stays shuts the face, and limits the growth by assumption. A lack of deposition by the precursor alone, or a window's upper end, is therefore no sign that it's stable. In the other limit, if its carbon can also become graphite with no barrier, which may be too easy, the precursor alone first goes on depositing at 400 °C in rev-vdW-DF2. Only bare C atoms and chains become graphite, so any other fragments can jam the face, and delay that by over 100 K."}, {"member": "RhF6", "note": "None up to 923 K in r²SCAN+rVV10. The cycles already deposit from 448 K in r²SCAN+rVV10 (solid C), and only the favouring of that solid keeps this from counting. How much of it would form wasn't calculated. At 125 °C rev-vdW-DF2 favours solid RhF3 after RhF6, by 0.58 eV an atom; and C after CH3CH2OH, by 0.79 eV an atom. The model keeps such atoms on top, for another dose to remove, so a real film may be less pure, or that solid. RhF4 or RhF5 leaves as fast as its vapour pressure in the model allows at 75 to 125 °C in rev-vdW-DF2; 150 to 200 °C in r²SCAN+rVV10; 125 to 175 °C in optB88-vdW. That rate is an upper bound, and the pressure can be several powers of ten off, so any etching, onset or end of growth there is unsure. Up to 400 °C the film is etched as RhF4 in only some functionals (350 to 375 °C in RPBE), so that may be their error. Up to 400 °C the film is etched as RhF5 in only some functionals (400 °C in RPBE), so that may be their error. Near or below the simulated amounts of F*, DFT's layers rebuild the face or react, so their saturation is unsure, and a real face may go on reacting.", "rev-vdW-DF2": 398.0, "optB88-vdW": 448.0, "RPBE": 573.0}, {"member": "RhH(CO)4", "note": "None up to 923 K in r²SCAN+rVV10, optB88-vdW and RPBE. Perhaps lower in rev-vdW-DF2. How much of it would form wasn't calculated. The precursor's carbon has no sink in the model's main runs, so any that stays shuts the face, and limits the growth by assumption. A lack of deposition by the precursor alone, or a window's upper end, is therefore no sign that it's stable. In the other limit, if its carbon can also become graphite with no barrier, which may be too easy, the precursor alone first goes on depositing at 75 °C in rev-vdW-DF2. Only bare C atoms and chains become graphite, so any other fragments can jam the face, and delay that by over 100 K."}, {"member": "RhH(PF3)4", "note": "None up to 923 K in rev-vdW-DF2, optB88-vdW and RPBE. Perhaps lower in r²SCAN+rVV10. How much of it would form wasn't calculated."}, {"member": "[RhCl(CO)2]2", "note": "The precursor's carbon has no sink in the model's main runs, so any that stays shuts the face, and limits the growth by assumption. A lack of deposition by the precursor alone, or a window's upper end, is therefore no sign that it's stable. In the other limit, if its carbon can also become graphite with no barrier, which may be too easy, the precursor alone first goes on depositing at 250 °C in rev-vdW-DF2. Only bare C atoms and chains become graphite, so any other fragments can jam the face, and delay that by over 100 K. RhCl3 (which is assumed to be as volatile as RhI3) leaves as fast as its vapour pressure in the model allows at 475 to 650 °C in rev-vdW-DF2; 550 to 650 °C in r²SCAN+rVV10; 525 to 650 °C in optB88-vdW. That rate is an upper bound, and the pressure can be several powers of ten off, so any etching, onset or end of growth there is unsure. At 250 °C in rev-vdW-DF2; 300 to 325 °C in r²SCAN+rVV10; 250 to 275 °C in optB88-vdW the face grows under a layer of RhCl3*, whose volatility is assumed and whose size is rough, so that growth may be false.", "rev-vdW-DF2": 523.0, "optB88-vdW": 523.0, "RPBE": 423.0}, {"member": "[RhCl(PF3)2]2", "note": "RhCl3 (which is assumed to be as volatile as RhI3) leaves as fast as its vapour pressure in the model allows at 550 to 625 °C in r²SCAN+rVV10; 525 °C in optB88-vdW. That rate is an upper bound, and the pressure can be several powers of ten off, so any etching, onset or end of growth there is unsure.", "rev-vdW-DF2": 623.0, "optB88-vdW": 623.0, "RPBE": 548.0}]}, {"quantity": "the lowest temperature at which the precursor by itself goes on depositing its metal, or a carbide, nitride, oxide or phosphide of it, in K", "methods_and_checks": ["Our own mean-field simulations of thermal ALD on one face of the film, every 25 °C from 50 to 650 °C, with rate constants from plane-wave DFT: rev-vdW-DF2's structures and vibrations, and each functional's single points. Doses are 10 Pa of the precursor for 2 s and 100 Pa of each co-reactant for 10 s. optB88-vdW is close kin to rev-vdW-DF2, and RPBE has no dispersion, which can give a molecule a false barrier to landing. The model has only the film's own surface and buries free carbon only where a quantity says so, so it can miss the decomposition that ends a real window. It assumes that by-products never return, so that an uphill cycle can run, that a dose of Si or B limits itself, and that just one layer of a compound film can react in a cycle, and mixes freely. It also assumes that H and a co-reactant's own species don't crowd the precursor's, though in DFT's layers they do. Many windows rest on that, so a note gives rev-vdW-DF2's value with shared crowding where it differs. Each cycle has its own list of steps, whose choice can change a carbon-bearing precursor's growth hundreds of times, and decide whether there is any. A full layer can jam, since a step's products need their whole size in it, which can give a false lack of growth. Growth can be very sensitive to those sizes: making one residue 7% smaller cut one cycle's a hundredfold, and giving fragments that differ only in H their own sizes, in place of one, moved some onsets by over 200 K, in several functionals alike. Growth counts as the film's where it's near its composition, the precursor doesn't go on depositing with its residues, and no one foreign solid stays favoured, with over one atom a nm² of its foreign elements on the face, through all the doses (in unlimited growth, the precursor's) of the last cycle, or of most of the last ones where they swing. One usually is after some dose, so a real film may be impure. Growth doesn't count as self-limited where a longer dose of the precursor, or of a co-reactant with Al or Zn, was found to raise the deposit steeply, to several layers. All four functionals put every checked deposition from a halide, a carbonyl or RuO4 too far uphill, by about half of its enthalpy's mean size, so a lack of growth, or etching, may be false even where they agree. This model missed our pass mark against published processes (70% of each outcome right, and temperatures within 50 K, better than guessing their median and 75% in order). So did an earlier version, whose cases guided its changes. It ran at its own doses, on flat faces, and is fitted to no case, but wasn't built blind to any. Growth counted, self-limited or not, at any temperature that the paper tried, unless one foreign solid stayed favoured. The figures are rev-vdW-DF2's. Its new cases are too few for a pass. Of 6 processes that grew the metal, it grew it in 3, but all of those are just old cases with one more dose. In 6 that grew an oxide or a nitride, it grew no metal, but nothing else either. For 7 precursors, its temperatures of decomposition were a mean 219 K from the published ones (42% of the absolute temperature; +162 K with its sign), or 120 K (23%; +40 K) if their carbon can become graphite, against 85 K for guessing their median. Many of the published ones are only upper bounds, and one is disputed. On the old cases, which are no test of the changes, it grew the metal in 19 of the 24 that did (RPBE in 4, and rev-vdW-DF2 in 2 if every adsorbate crowds every other), and wrongly in 3 of the 11 that didn't. It was off by 78 K (16%; +58 K) in 18 lowest reported temperatures of growth, against 47 K for guessing, and by 267 K (50%; +255 K) in 8 of decomposition, or 126 K (24%; +37 K) with graphite, against 86 K. Temperatures outside 50 to 650 °C count as those ends, and without graphite 9 of the 15 precursors didn't decompose below 650 °C. Most of the processes that grew the metal burn the ligands of Ru, Rh or Ir, and none confirms the model's growth from a chloride, or of a silicide or an aluminide. The model also missed our pass mark on published processes for Co, Cu, Ni, Pt, W and four nitrides, with no silicide or aluminide among them. They were listed beforehand, but the model was then changed after runs on closely related cycles, and a few weren't calculated. In rev-vdW-DF2 it grew the metal in 13 of 15 that did (7 if every adsorbate crowds every other, and 4 in RPBE), though two of those were only a Cu precursor's own decomposition. The count stayed at 13 until more of nitrogen's steps were added, which made it 14, but that came after these results had been seen, so the gain is no test. It grew the metal in just 2 of 12 more that had been set aside as poorer tests. It grew a conducting nitride in 2 of 10 that did, and only from 450 °C. Of 28 that gave an oxide, another nitride or nothing, it wrongly grew the conductor in 11 (4 with that crowding), and nothing in 14. With O₂ or O₃ as the only co-reactant, all 12 processes of Co, Cu, Ni and W really gave oxides, but it gave the metal in 7. It was off by a mean 122 K (23% of the absolute temperature; +89 K with its sign) in 11 lowest reported temperatures of growth, most of all on the nitrides, against 79 K for guessing their median. In 11 temperatures of decomposition, many only bounds and none on Cu or Ni, it was off by 264 K (51%; +264 K), or 135 K (26%; +84 K) with graphite, against 66 K. Those figures count as 650 °C the 2 that didn't grow below that, and the 7 that didn't decompose (1 with graphite)."], "members": [{"member": "Rh(C2H4)2(acac)", "note": "No temperature can be given in rev-vdW-DF2, r²SCAN+rVV10, optB88-vdW and RPBE. The precursor's carbon has no sink in the model's main runs, so any that stays shuts the face, and limits the growth by assumption. A lack of deposition by the precursor alone, or a window's upper end, is therefore no sign that it's stable. In the other limit, if its carbon can also become graphite with no barrier, which may be too easy, the precursor alone first goes on depositing at 150 °C in rev-vdW-DF2. Only bare C atoms and chains become graphite, so any other fragments can jam the face, and delay that by over 100 K. Near or below the simulated amounts of CHC*, DFT's layers rebuild the face or react, so their saturation is unsure, and a real face may go on reacting."}, {"member": "Rh(C2H4)2Cp", "note": "No temperature can be given in rev-vdW-DF2, r²SCAN+rVV10, optB88-vdW and RPBE. The precursor's carbon has no sink in the model's main runs, so any that stays shuts the face, and limits the growth by assumption. A lack of deposition by the precursor alone, or a window's upper end, is therefore no sign that it's stable. In the other limit, if its carbon can also become graphite with no barrier, which may be too easy, the precursor alone first goes on depositing at 350 °C in rev-vdW-DF2. Only bare C atoms and chains become graphite, so any other fragments can jam the face, and delay that by over 100 K."}, {"member": "Rh(CH2CHCH2)(CO)2", "note": "With shared crowding, 473 K. The precursor's carbon has no sink in the model's main runs, so any that stays shuts the face, and limits the growth by assumption. A lack of deposition by the precursor alone, or a window's upper end, is therefore no sign that it's stable. In the other limit, if its carbon can also become graphite with no barrier, which may be too easy, the precursor alone first goes on depositing at 200 °C in rev-vdW-DF2. Only bare C atoms and chains become graphite, so any other fragments can jam the face, and delay that by over 100 K.", "rev-vdW-DF2": 498.0, "r²SCAN+rVV10": 498.0, "optB88-vdW": 473.0, "RPBE": 473.0}, {"member": "Rh(CH2CHCH2)3", "note": "No temperature can be given in RPBE. With shared crowding, 698 K. As the precursor lands, a ligand already lets go of much of its hold on the metal, so its binding includes that, and its first barriers aren't those of the whole molecule. Whether a search finds such a form is partly chance, and can make similar precursors' binding differ by over 2 eV. The precursor's carbon has no sink in the model's main runs, so any that stays shuts the face, and limits the growth by assumption. A lack of deposition by the precursor alone, or a window's upper end, is therefore no sign that it's stable. In the other limit, if its carbon can also become graphite with no barrier, which may be too easy, the precursor alone first goes on depositing at 175 °C in rev-vdW-DF2. Only bare C atoms and chains become graphite, so any other fragments can jam the face, and delay that by over 100 K.", "rev-vdW-DF2": 673.0, "r²SCAN+rVV10": 698.0, "optB88-vdW": 573.0}, {"member": "Rh(CH2CHCHCH2)Cp", "note": "No temperature can be given in RPBE. As the precursor lands, a ligand already lets go of much of its hold on the metal, so its binding includes that, and its first barriers aren't those of the whole molecule. Whether a search finds such a form is partly chance, and can make similar precursors' binding differ by over 2 eV. The precursor's carbon has no sink in the model's main runs, so any that stays shuts the face, and limits the growth by assumption. A lack of deposition by the precursor alone, or a window's upper end, is therefore no sign that it's stable. In the other limit, if its carbon can also become graphite with no barrier, which may be too easy, the precursor alone first goes on depositing at 450 °C in rev-vdW-DF2. Only bare C atoms and chains become graphite, so any other fragments can jam the face, and delay that by over 100 K.", "rev-vdW-DF2": 823.0, "r²SCAN+rVV10": 848.0, "optB88-vdW": 798.0}, {"member": "Rh(EtCp)(CO)2", "note": "The precursor's carbon has no sink in the model's main runs, so any that stays shuts the face, and limits the growth by assumption. A lack of deposition by the precursor alone, or a window's upper end, is therefore no sign that it's stable. In the other limit, if its carbon can also become graphite with no barrier, which may be too easy, the precursor alone first goes on depositing at 325 °C in rev-vdW-DF2. Only bare C atoms and chains become graphite, so any other fragments can jam the face, and delay that by over 100 K.", "rev-vdW-DF2": 773.0, "r²SCAN+rVV10": 823.0, "optB88-vdW": 673.0, "RPBE": 348.0}, {"member": "Rh(EtCp)(chd)", "note": "No temperature can be given in rev-vdW-DF2, r²SCAN+rVV10, optB88-vdW and RPBE. The precursor's carbon has no sink in the model's main runs, so any that stays shuts the face, and limits the growth by assumption. A lack of deposition by the precursor alone, or a window's upper end, is therefore no sign that it's stable. In the other limit, if its carbon can also become graphite with no barrier, which may be too easy, the precursor alone first goes on depositing at 325 °C in rev-vdW-DF2. Only bare C atoms and chains become graphite, so any other fragments can jam the face, and delay that by over 100 K."}, {"member": "Rh(EtCp)(cod)", "note": "No temperature can be given in rev-vdW-DF2, r²SCAN+rVV10, optB88-vdW and RPBE. The precursor's carbon has no sink in the model's main runs, so any that stays shuts the face, and limits the growth by assumption. A lack of deposition by the precursor alone, or a window's upper end, is therefore no sign that it's stable. In the other limit, if its carbon can also become graphite with no barrier, which may be too easy, the precursor alone first goes on depositing at 325 °C in rev-vdW-DF2. Only bare C atoms and chains become graphite, so any other fragments can jam the face, and delay that by over 100 K."}, {"member": "Rh(Me-amd)(CO)2", "note": "The precursor's carbon has no sink in the model's main runs, so any that stays shuts the face, and limits the growth by assumption. A lack of deposition by the precursor alone, or a window's upper end, is therefore no sign that it's stable. In the other limit, if its carbon can also become graphite with no barrier, which may be too easy, the precursor alone first goes on depositing at 275 °C in rev-vdW-DF2. Only bare C atoms and chains become graphite, so any other fragments can jam the face, and delay that by over 100 K.", "rev-vdW-DF2": 548.0, "r²SCAN+rVV10": 573.0, "optB88-vdW": 548.0, "RPBE": 373.0}, {"member": "Rh(MeCp)(chd)", "note": "No temperature can be given in rev-vdW-DF2, r²SCAN+rVV10 and RPBE. The precursor's carbon has no sink in the model's main runs, so any that stays shuts the face, and limits the growth by assumption. A lack of deposition by the precursor alone, or a window's upper end, is therefore no sign that it's stable. In the other limit, if its carbon can also become graphite with no barrier, which may be too easy, the precursor alone first goes on depositing at 375 °C in rev-vdW-DF2. Only bare C atoms and chains become graphite, so any other fragments can jam the face, and delay that by over 100 K.", "optB88-vdW": 848.0}, {"member": "Rh(acac)(CO)2", "note": "No temperature can be given in RPBE. The precursor's carbon has no sink in the model's main runs, so any that stays shuts the face, and limits the growth by assumption. A lack of deposition by the precursor alone, or a window's upper end, is therefore no sign that it's stable. In the other limit, if its carbon can also become graphite with no barrier, which may be too easy, the precursor alone first goes on depositing at 150 °C in rev-vdW-DF2. Only bare C atoms and chains become graphite, so any other fragments can jam the face, and delay that by over 100 K. Near or below the simulated amounts of CHC*, DFT's layers rebuild the face or react, so their saturation is unsure, and a real face may go on reacting.", "rev-vdW-DF2": 523.0, "r²SCAN+rVV10": 548.0, "optB88-vdW": 473.0}, {"member": "Rh(acac)(cod)", "note": "No temperature can be given in rev-vdW-DF2, r²SCAN+rVV10, optB88-vdW and RPBE. The precursor's carbon has no sink in the model's main runs, so any that stays shuts the face, and limits the growth by assumption. A lack of deposition by the precursor alone, or a window's upper end, is therefore no sign that it's stable. In the other limit, if its carbon can also become graphite with no barrier, which may be too easy, the precursor alone first goes on depositing at 375 °C in rev-vdW-DF2. Only bare C atoms and chains become graphite, so any other fragments can jam the face, and delay that by over 100 K."}, {"member": "Rh(acac)3", "note": "No temperature can be given in rev-vdW-DF2, r²SCAN+rVV10, optB88-vdW and RPBE. The precursor's carbon has no sink in the model's main runs, so any that stays shuts the face, and limits the growth by assumption. A lack of deposition by the precursor alone, or a window's upper end, is therefore no sign that it's stable. In the other limit, if its carbon can also become graphite with no barrier, which may be too easy, the precursor alone first goes on depositing at 225 °C in rev-vdW-DF2. Only bare C atoms and chains become graphite, so any other fragments can jam the face, and delay that by over 100 K."}, {"member": "Rh(cod)Cp", "note": "No temperature can be given in rev-vdW-DF2, r²SCAN+rVV10, optB88-vdW and RPBE. The precursor's carbon has no sink in the model's main runs, so any that stays shuts the face, and limits the growth by assumption. A lack of deposition by the precursor alone, or a window's upper end, is therefore no sign that it's stable. In the other limit, if its carbon can also become graphite with no barrier, which may be too easy, the precursor alone first goes on depositing at 375 °C in rev-vdW-DF2. Only bare C atoms and chains become graphite, so any other fragments can jam the face, and delay that by over 100 K."}, {"member": "Rh(hfac)(CO)2", "note": "No temperature can be given in rev-vdW-DF2, r²SCAN+rVV10, optB88-vdW and RPBE. The precursor's carbon has no sink in the model's main runs, so any that stays shuts the face, and limits the growth by assumption. A lack of deposition by the precursor alone, or a window's upper end, is therefore no sign that it's stable. In the other limit, if its carbon can also become graphite with no barrier, which may be too easy, the precursor alone still stops up to 650 °C in rev-vdW-DF2. Other residues, or fragments that don't reach bare C, can still shut the face, so that is no sign of stability either."}, {"member": "RhCl3", "note": "In rev-vdW-DF2, if it is as volatile as RhI3, RhCl3's dose is over 10,000 times its vapour pressure at 50 to 575 °C, so it would probably just condense there. The model doesn't let it, so any growth there may be false.", "rev-vdW-DF2": 523.0, "r²SCAN+rVV10": 573.0, "optB88-vdW": 523.0, "RPBE": 423.0}, {"member": "RhCp(CO)2", "note": "No temperature can be given in rev-vdW-DF2, r²SCAN+rVV10, optB88-vdW and RPBE. The precursor's carbon has no sink in the model's main runs, so any that stays shuts the face, and limits the growth by assumption. A lack of deposition by the precursor alone, or a window's upper end, is therefore no sign that it's stable. In the other limit, if its carbon can also become graphite with no barrier, which may be too easy, the precursor alone first goes on depositing at 400 °C in rev-vdW-DF2. Only bare C atoms and chains become graphite, so any other fragments can jam the face, and delay that by over 100 K."}, {"member": "RhF6", "note": "None up to 923 K in rev-vdW-DF2, r²SCAN+rVV10, optB88-vdW and RPBE. RhF4 or RhF5 leaves as fast as its vapour pressure in the model allows at 100 °C in rev-vdW-DF2; 150 °C in r²SCAN+rVV10; 150 °C in optB88-vdW. That rate is an upper bound, and the pressure can be several powers of ten off, so any etching, onset or end of growth there is unsure. Near or below the simulated amounts of F*, DFT's layers rebuild the face or react, so their saturation is unsure, and a real face may go on reacting."}, {"member": "RhH(CO)4", "note": "Perhaps lower in optB88-vdW and RPBE. The precursor's carbon has no sink in the model's main runs, so any that stays shuts the face, and limits the growth by assumption. A lack of deposition by the precursor alone, or a window's upper end, is therefore no sign that it's stable. In the other limit, if its carbon can also become graphite with no barrier, which may be too easy, the precursor alone first goes on depositing at 75 °C in rev-vdW-DF2. Only bare C atoms and chains become graphite, so any other fragments can jam the face, and delay that by over 100 K.", "rev-vdW-DF2": 348.0, "r²SCAN+rVV10": 373.0}, {"member": "RhH(PF3)4", "note": "None up to 923 K in RPBE. Perhaps lower in rev-vdW-DF2, r²SCAN+rVV10 and optB88-vdW."}, {"member": "[RhCl(CO)2]2", "note": "The precursor's carbon has no sink in the model's main runs, so any that stays shuts the face, and limits the growth by assumption. A lack of deposition by the precursor alone, or a window's upper end, is therefore no sign that it's stable. In the other limit, if its carbon can also become graphite with no barrier, which may be too easy, the precursor alone first goes on depositing at 250 °C in rev-vdW-DF2. Only bare C atoms and chains become graphite, so any other fragments can jam the face, and delay that by over 100 K. RhCl3 (which is assumed to be as volatile as RhI3) leaves as fast as its vapour pressure in the model allows at 475 to 650 °C in rev-vdW-DF2; 550 to 650 °C in r²SCAN+rVV10; 525 to 650 °C in optB88-vdW. That rate is an upper bound, and the pressure can be several powers of ten off, so any etching, onset or end of growth there is unsure.", "rev-vdW-DF2": 523.0, "r²SCAN+rVV10": 573.0, "optB88-vdW": 523.0, "RPBE": 423.0}, {"member": "[RhCl(PF3)2]2", "note": "RhCl3 (which is assumed to be as volatile as RhI3) leaves as fast as its vapour pressure in the model allows at 550 to 625 °C in r²SCAN+rVV10; 525 °C in optB88-vdW. That rate is an upper bound, and the pressure can be several powers of ten off, so any etching, onset or end of growth there is unsure.", "rev-vdW-DF2": 648.0, "r²SCAN+rVV10": 698.0, "optB88-vdW": 623.0, "RPBE": 548.0}]}, {"quantity": "the lowest temperature at which one dose of the precursor by itself leaves a C atom a nm² in broken ligands, in K", "methods_and_checks": ["Our own mean-field simulations of thermal ALD on one face of the film, every 25 °C from 50 to 650 °C, with rate constants from plane-wave DFT: rev-vdW-DF2's structures and vibrations, and each functional's single points. Doses are 10 Pa of the precursor for 2 s and 100 Pa of each co-reactant for 10 s. optB88-vdW is close kin to rev-vdW-DF2, and RPBE has no dispersion, which can give a molecule a false barrier to landing. The model has only the film's own surface and buries free carbon only where a quantity says so, so it can miss the decomposition that ends a real window. It assumes that by-products never return, so that an uphill cycle can run, that a dose of Si or B limits itself, and that just one layer of a compound film can react in a cycle, and mixes freely. It also assumes that H and a co-reactant's own species don't crowd the precursor's, though in DFT's layers they do. Many windows rest on that, so a note gives rev-vdW-DF2's value with shared crowding where it differs. Each cycle has its own list of steps, whose choice can change a carbon-bearing precursor's growth hundreds of times, and decide whether there is any. A full layer can jam, since a step's products need their whole size in it, which can give a false lack of growth. Growth can be very sensitive to those sizes: making one residue 7% smaller cut one cycle's a hundredfold, and giving fragments that differ only in H their own sizes, in place of one, moved some onsets by over 200 K, in several functionals alike. Growth counts as the film's where it's near its composition, the precursor doesn't go on depositing with its residues, and no one foreign solid stays favoured, with over one atom a nm² of its foreign elements on the face, through all the doses (in unlimited growth, the precursor's) of the last cycle, or of most of the last ones where they swing. One usually is after some dose, so a real film may be impure. Growth doesn't count as self-limited where a longer dose of the precursor, or of a co-reactant with Al or Zn, was found to raise the deposit steeply, to several layers. All four functionals put every checked deposition from a halide, a carbonyl or RuO4 too far uphill, by about half of its enthalpy's mean size, so a lack of growth, or etching, may be false even where they agree. This model missed our pass mark against published processes (70% of each outcome right, and temperatures within 50 K, better than guessing their median and 75% in order). So did an earlier version, whose cases guided its changes. It ran at its own doses, on flat faces, and is fitted to no case, but wasn't built blind to any. Growth counted, self-limited or not, at any temperature that the paper tried, unless one foreign solid stayed favoured. The figures are rev-vdW-DF2's. Its new cases are too few for a pass. Of 6 processes that grew the metal, it grew it in 3, but all of those are just old cases with one more dose. In 6 that grew an oxide or a nitride, it grew no metal, but nothing else either. For 7 precursors, its temperatures of decomposition were a mean 219 K from the published ones (42% of the absolute temperature; +162 K with its sign), or 120 K (23%; +40 K) if their carbon can become graphite, against 85 K for guessing their median. Many of the published ones are only upper bounds, and one is disputed. On the old cases, which are no test of the changes, it grew the metal in 19 of the 24 that did (RPBE in 4, and rev-vdW-DF2 in 2 if every adsorbate crowds every other), and wrongly in 3 of the 11 that didn't. It was off by 78 K (16%; +58 K) in 18 lowest reported temperatures of growth, against 47 K for guessing, and by 267 K (50%; +255 K) in 8 of decomposition, or 126 K (24%; +37 K) with graphite, against 86 K. Temperatures outside 50 to 650 °C count as those ends, and without graphite 9 of the 15 precursors didn't decompose below 650 °C. Most of the processes that grew the metal burn the ligands of Ru, Rh or Ir, and none confirms the model's growth from a chloride, or of a silicide or an aluminide. The model also missed our pass mark on published processes for Co, Cu, Ni, Pt, W and four nitrides, with no silicide or aluminide among them. They were listed beforehand, but the model was then changed after runs on closely related cycles, and a few weren't calculated. In rev-vdW-DF2 it grew the metal in 13 of 15 that did (7 if every adsorbate crowds every other, and 4 in RPBE), though two of those were only a Cu precursor's own decomposition. The count stayed at 13 until more of nitrogen's steps were added, which made it 14, but that came after these results had been seen, so the gain is no test. It grew the metal in just 2 of 12 more that had been set aside as poorer tests. It grew a conducting nitride in 2 of 10 that did, and only from 450 °C. Of 28 that gave an oxide, another nitride or nothing, it wrongly grew the conductor in 11 (4 with that crowding), and nothing in 14. With O₂ or O₃ as the only co-reactant, all 12 processes of Co, Cu, Ni and W really gave oxides, but it gave the metal in 7. It was off by a mean 122 K (23% of the absolute temperature; +89 K with its sign) in 11 lowest reported temperatures of growth, most of all on the nitrides, against 79 K for guessing their median. In 11 temperatures of decomposition, many only bounds and none on Cu or Ni, it was off by 264 K (51%; +264 K), or 135 K (26%; +84 K) with graphite, against 66 K. Those figures count as 650 °C the 2 that didn't grow below that, and the 7 that didn't decompose (1 with graphite)."], "members": [{"member": "Rh(C2H4)2(acac)", "note": "None up to 923 K in RPBE. Perhaps lower in rev-vdW-DF2, r²SCAN+rVV10 and optB88-vdW. The precursor's carbon has no sink in the model's main runs, so any that stays shuts the face, and limits the growth by assumption. A lack of deposition by the precursor alone, or a window's upper end, is therefore no sign that it's stable. In the other limit, if its carbon can also become graphite with no barrier, which may be too easy, the precursor alone first goes on depositing at 150 °C in rev-vdW-DF2. Only bare C atoms and chains become graphite, so any other fragments can jam the face, and delay that by over 100 K. Near or below the simulated amounts of CHC*, DFT's layers rebuild the face or react, so their saturation is unsure, and a real face may go on reacting."}, {"member": "Rh(C2H4)2Cp", "note": "None up to 923 K in RPBE. Perhaps lower in rev-vdW-DF2, r²SCAN+rVV10 and optB88-vdW. The precursor's carbon has no sink in the model's main runs, so any that stays shuts the face, and limits the growth by assumption. A lack of deposition by the precursor alone, or a window's upper end, is therefore no sign that it's stable. In the other limit, if its carbon can also become graphite with no barrier, which may be too easy, the precursor alone first goes on depositing at 350 °C in rev-vdW-DF2. Only bare C atoms and chains become graphite, so any other fragments can jam the face, and delay that by over 100 K."}, {"member": "Rh(CH2CHCH2)(CO)2", "note": "Perhaps lower in rev-vdW-DF2, r²SCAN+rVV10, optB88-vdW and RPBE. The precursor's carbon has no sink in the model's main runs, so any that stays shuts the face, and limits the growth by assumption. A lack of deposition by the precursor alone, or a window's upper end, is therefore no sign that it's stable. In the other limit, if its carbon can also become graphite with no barrier, which may be too easy, the precursor alone first goes on depositing at 200 °C in rev-vdW-DF2. Only bare C atoms and chains become graphite, so any other fragments can jam the face, and delay that by over 100 K."}, {"member": "Rh(CH2CHCH2)3", "note": "Perhaps lower in rev-vdW-DF2, r²SCAN+rVV10, optB88-vdW and RPBE. As the precursor lands, a ligand already lets go of much of its hold on the metal, so its binding includes that, and its first barriers aren't those of the whole molecule. Whether a search finds such a form is partly chance, and can make similar precursors' binding differ by over 2 eV. The precursor's carbon has no sink in the model's main runs, so any that stays shuts the face, and limits the growth by assumption. A lack of deposition by the precursor alone, or a window's upper end, is therefore no sign that it's stable. In the other limit, if its carbon can also become graphite with no barrier, which may be too easy, the precursor alone first goes on depositing at 175 °C in rev-vdW-DF2. Only bare C atoms and chains become graphite, so any other fragments can jam the face, and delay that by over 100 K."}, {"member": "Rh(CH2CHCHCH2)Cp", "note": "Perhaps lower in rev-vdW-DF2, r²SCAN+rVV10, optB88-vdW and RPBE. As the precursor lands, a ligand already lets go of much of its hold on the metal, so its binding includes that, and its first barriers aren't those of the whole molecule. Whether a search finds such a form is partly chance, and can make similar precursors' binding differ by over 2 eV. The precursor's carbon has no sink in the model's main runs, so any that stays shuts the face, and limits the growth by assumption. A lack of deposition by the precursor alone, or a window's upper end, is therefore no sign that it's stable. In the other limit, if its carbon can also become graphite with no barrier, which may be too easy, the precursor alone first goes on depositing at 450 °C in rev-vdW-DF2. Only bare C atoms and chains become graphite, so any other fragments can jam the face, and delay that by over 100 K."}, {"member": "Rh(EtCp)(CO)2", "note": "Perhaps lower in rev-vdW-DF2, r²SCAN+rVV10, optB88-vdW and RPBE. The precursor's carbon has no sink in the model's main runs, so any that stays shuts the face, and limits the growth by assumption. A lack of deposition by the precursor alone, or a window's upper end, is therefore no sign that it's stable. In the other limit, if its carbon can also become graphite with no barrier, which may be too easy, the precursor alone first goes on depositing at 325 °C in rev-vdW-DF2. Only bare C atoms and chains become graphite, so any other fragments can jam the face, and delay that by over 100 K."}, {"member": "Rh(EtCp)(chd)", "note": "None up to 923 K in RPBE. Perhaps lower in rev-vdW-DF2, r²SCAN+rVV10 and optB88-vdW. The precursor's carbon has no sink in the model's main runs, so any that stays shuts the face, and limits the growth by assumption. A lack of deposition by the precursor alone, or a window's upper end, is therefore no sign that it's stable. In the other limit, if its carbon can also become graphite with no barrier, which may be too easy, the precursor alone first goes on depositing at 325 °C in rev-vdW-DF2. Only bare C atoms and chains become graphite, so any other fragments can jam the face, and delay that by over 100 K."}, {"member": "Rh(EtCp)(cod)", "note": "None up to 923 K in RPBE. Perhaps lower in rev-vdW-DF2, r²SCAN+rVV10 and optB88-vdW. The precursor's carbon has no sink in the model's main runs, so any that stays shuts the face, and limits the growth by assumption. A lack of deposition by the precursor alone, or a window's upper end, is therefore no sign that it's stable. In the other limit, if its carbon can also become graphite with no barrier, which may be too easy, the precursor alone first goes on depositing at 325 °C in rev-vdW-DF2. Only bare C atoms and chains become graphite, so any other fragments can jam the face, and delay that by over 100 K."}, {"member": "Rh(Me-amd)(CO)2", "note": "Perhaps lower in rev-vdW-DF2, r²SCAN+rVV10, optB88-vdW and RPBE. The precursor's carbon has no sink in the model's main runs, so any that stays shuts the face, and limits the growth by assumption. A lack of deposition by the precursor alone, or a window's upper end, is therefore no sign that it's stable. In the other limit, if its carbon can also become graphite with no barrier, which may be too easy, the precursor alone first goes on depositing at 275 °C in rev-vdW-DF2. Only bare C atoms and chains become graphite, so any other fragments can jam the face, and delay that by over 100 K."}, {"member": "Rh(MeCp)(chd)", "note": "None up to 923 K in RPBE. Perhaps lower in rev-vdW-DF2, r²SCAN+rVV10 and optB88-vdW. The precursor's carbon has no sink in the model's main runs, so any that stays shuts the face, and limits the growth by assumption. A lack of deposition by the precursor alone, or a window's upper end, is therefore no sign that it's stable. In the other limit, if its carbon can also become graphite with no barrier, which may be too easy, the precursor alone first goes on depositing at 375 °C in rev-vdW-DF2. Only bare C atoms and chains become graphite, so any other fragments can jam the face, and delay that by over 100 K."}, {"member": "Rh(acac)(CO)2", "note": "Perhaps lower in rev-vdW-DF2, r²SCAN+rVV10, optB88-vdW and RPBE. The precursor's carbon has no sink in the model's main runs, so any that stays shuts the face, and limits the growth by assumption. A lack of deposition by the precursor alone, or a window's upper end, is therefore no sign that it's stable. In the other limit, if its carbon can also become graphite with no barrier, which may be too easy, the precursor alone first goes on depositing at 150 °C in rev-vdW-DF2. Only bare C atoms and chains become graphite, so any other fragments can jam the face, and delay that by over 100 K. Near or below the simulated amounts of CHC*, DFT's layers rebuild the face or react, so their saturation is unsure, and a real face may go on reacting."}, {"member": "Rh(acac)(cod)", "note": "None up to 923 K in RPBE. Perhaps lower in rev-vdW-DF2, r²SCAN+rVV10 and optB88-vdW. The precursor's carbon has no sink in the model's main runs, so any that stays shuts the face, and limits the growth by assumption. A lack of deposition by the precursor alone, or a window's upper end, is therefore no sign that it's stable. In the other limit, if its carbon can also become graphite with no barrier, which may be too easy, the precursor alone first goes on depositing at 375 °C in rev-vdW-DF2. Only bare C atoms and chains become graphite, so any other fragments can jam the face, and delay that by over 100 K."}, {"member": "Rh(acac)3", "note": "None up to 923 K in RPBE. Perhaps lower in rev-vdW-DF2, r²SCAN+rVV10 and optB88-vdW. The precursor's carbon has no sink in the model's main runs, so any that stays shuts the face, and limits the growth by assumption. A lack of deposition by the precursor alone, or a window's upper end, is therefore no sign that it's stable. In the other limit, if its carbon can also become graphite with no barrier, which may be too easy, the precursor alone first goes on depositing at 225 °C in rev-vdW-DF2. Only bare C atoms and chains become graphite, so any other fragments can jam the face, and delay that by over 100 K."}, {"member": "Rh(cod)Cp", "note": "None up to 923 K in RPBE. Perhaps lower in rev-vdW-DF2, r²SCAN+rVV10 and optB88-vdW. The precursor's carbon has no sink in the model's main runs, so any that stays shuts the face, and limits the growth by assumption. A lack of deposition by the precursor alone, or a window's upper end, is therefore no sign that it's stable. In the other limit, if its carbon can also become graphite with no barrier, which may be too easy, the precursor alone first goes on depositing at 375 °C in rev-vdW-DF2. Only bare C atoms and chains become graphite, so any other fragments can jam the face, and delay that by over 100 K."}, {"member": "Rh(hfac)(CO)2", "note": "Perhaps lower in rev-vdW-DF2 and optB88-vdW. The precursor's carbon has no sink in the model's main runs, so any that stays shuts the face, and limits the growth by assumption. A lack of deposition by the precursor alone, or a window's upper end, is therefore no sign that it's stable. In the other limit, if its carbon can also become graphite with no barrier, which may be too easy, the precursor alone still stops up to 650 °C in rev-vdW-DF2. Other residues, or fragments that don't reach bare C, can still shut the face, so that is no sign of stability either.", "r²SCAN+rVV10": 348.0, "RPBE": 498.0}, {"member": "RhCp(CO)2", "note": "With shared crowding, 373 K. The precursor's carbon has no sink in the model's main runs, so any that stays shuts the face, and limits the growth by assumption. A lack of deposition by the precursor alone, or a window's upper end, is therefore no sign that it's stable. In the other limit, if its carbon can also become graphite with no barrier, which may be too easy, the precursor alone first goes on depositing at 400 °C in rev-vdW-DF2. Only bare C atoms and chains become graphite, so any other fragments can jam the face, and delay that by over 100 K.", "rev-vdW-DF2": 348.0, "r²SCAN+rVV10": 348.0, "optB88-vdW": 373.0, "RPBE": 373.0}, {"member": "RhH(CO)4", "note": "None up to 923 K in rev-vdW-DF2, r²SCAN+rVV10, optB88-vdW and RPBE. The precursor's carbon has no sink in the model's main runs, so any that stays shuts the face, and limits the growth by assumption. A lack of deposition by the precursor alone, or a window's upper end, is therefore no sign that it's stable. In the other limit, if its carbon can also become graphite with no barrier, which may be too easy, the precursor alone first goes on depositing at 75 °C in rev-vdW-DF2. Only bare C atoms and chains become graphite, so any other fragments can jam the face, and delay that by over 100 K."}, {"member": "[RhCl(CO)2]2", "note": "None up to 923 K in rev-vdW-DF2, r²SCAN+rVV10, optB88-vdW and RPBE. The precursor's carbon has no sink in the model's main runs, so any that stays shuts the face, and limits the growth by assumption. A lack of deposition by the precursor alone, or a window's upper end, is therefore no sign that it's stable. In the other limit, if its carbon can also become graphite with no barrier, which may be too easy, the precursor alone first goes on depositing at 250 °C in rev-vdW-DF2. Only bare C atoms and chains become graphite, so any other fragments can jam the face, and delay that by over 100 K. RhCl3 (which is assumed to be as volatile as RhI3) leaves as fast as its vapour pressure in the model allows at 475 to 650 °C in rev-vdW-DF2; 550 to 650 °C in r²SCAN+rVV10; 525 to 650 °C in optB88-vdW. That rate is an upper bound, and the pressure can be several powers of ten off, so any etching, onset or end of growth there is unsure."}]}, {"quantity": "the lowest temperature at which the precursor by itself goes on depositing if its carbon can also become graphite with no barrier, in K", "methods_and_checks": ["Our own mean-field simulations of thermal ALD on one face of the film, every 25 °C from 50 to 650 °C, with rate constants from plane-wave DFT: rev-vdW-DF2's structures and vibrations, and each functional's single points. Doses are 10 Pa of the precursor for 2 s and 100 Pa of each co-reactant for 10 s. optB88-vdW is close kin to rev-vdW-DF2, and RPBE has no dispersion, which can give a molecule a false barrier to landing. The model has only the film's own surface and buries free carbon only where a quantity says so, so it can miss the decomposition that ends a real window. It assumes that by-products never return, so that an uphill cycle can run, that a dose of Si or B limits itself, and that just one layer of a compound film can react in a cycle, and mixes freely. It also assumes that H and a co-reactant's own species don't crowd the precursor's, though in DFT's layers they do. Many windows rest on that, so a note gives rev-vdW-DF2's value with shared crowding where it differs. Each cycle has its own list of steps, whose choice can change a carbon-bearing precursor's growth hundreds of times, and decide whether there is any. A full layer can jam, since a step's products need their whole size in it, which can give a false lack of growth. Growth can be very sensitive to those sizes: making one residue 7% smaller cut one cycle's a hundredfold, and giving fragments that differ only in H their own sizes, in place of one, moved some onsets by over 200 K, in several functionals alike. Growth counts as the film's where it's near its composition, the precursor doesn't go on depositing with its residues, and no one foreign solid stays favoured, with over one atom a nm² of its foreign elements on the face, through all the doses (in unlimited growth, the precursor's) of the last cycle, or of most of the last ones where they swing. One usually is after some dose, so a real film may be impure. Growth doesn't count as self-limited where a longer dose of the precursor, or of a co-reactant with Al or Zn, was found to raise the deposit steeply, to several layers. All four functionals put every checked deposition from a halide, a carbonyl or RuO4 too far uphill, by about half of its enthalpy's mean size, so a lack of growth, or etching, may be false even where they agree. This model missed our pass mark against published processes (70% of each outcome right, and temperatures within 50 K, better than guessing their median and 75% in order). So did an earlier version, whose cases guided its changes. It ran at its own doses, on flat faces, and is fitted to no case, but wasn't built blind to any. Growth counted, self-limited or not, at any temperature that the paper tried, unless one foreign solid stayed favoured. The figures are rev-vdW-DF2's. Its new cases are too few for a pass. Of 6 processes that grew the metal, it grew it in 3, but all of those are just old cases with one more dose. In 6 that grew an oxide or a nitride, it grew no metal, but nothing else either. For 7 precursors, its temperatures of decomposition were a mean 219 K from the published ones (42% of the absolute temperature; +162 K with its sign), or 120 K (23%; +40 K) if their carbon can become graphite, against 85 K for guessing their median. Many of the published ones are only upper bounds, and one is disputed. On the old cases, which are no test of the changes, it grew the metal in 19 of the 24 that did (RPBE in 4, and rev-vdW-DF2 in 2 if every adsorbate crowds every other), and wrongly in 3 of the 11 that didn't. It was off by 78 K (16%; +58 K) in 18 lowest reported temperatures of growth, against 47 K for guessing, and by 267 K (50%; +255 K) in 8 of decomposition, or 126 K (24%; +37 K) with graphite, against 86 K. Temperatures outside 50 to 650 °C count as those ends, and without graphite 9 of the 15 precursors didn't decompose below 650 °C. Most of the processes that grew the metal burn the ligands of Ru, Rh or Ir, and none confirms the model's growth from a chloride, or of a silicide or an aluminide. The model also missed our pass mark on published processes for Co, Cu, Ni, Pt, W and four nitrides, with no silicide or aluminide among them. They were listed beforehand, but the model was then changed after runs on closely related cycles, and a few weren't calculated. In rev-vdW-DF2 it grew the metal in 13 of 15 that did (7 if every adsorbate crowds every other, and 4 in RPBE), though two of those were only a Cu precursor's own decomposition. The count stayed at 13 until more of nitrogen's steps were added, which made it 14, but that came after these results had been seen, so the gain is no test. It grew the metal in just 2 of 12 more that had been set aside as poorer tests. It grew a conducting nitride in 2 of 10 that did, and only from 450 °C. Of 28 that gave an oxide, another nitride or nothing, it wrongly grew the conductor in 11 (4 with that crowding), and nothing in 14. With O₂ or O₃ as the only co-reactant, all 12 processes of Co, Cu, Ni and W really gave oxides, but it gave the metal in 7. It was off by a mean 122 K (23% of the absolute temperature; +89 K with its sign) in 11 lowest reported temperatures of growth, most of all on the nitrides, against 79 K for guessing their median. In 11 temperatures of decomposition, many only bounds and none on Cu or Ni, it was off by 264 K (51%; +264 K), or 135 K (26%; +84 K) with graphite, against 66 K. Those figures count as 650 °C the 2 that didn't grow below that, and the 7 that didn't decompose (1 with graphite)."], "members": [{"member": "Rh(C2H4)2(acac)", "note": "No temperature can be given in RPBE. The precursor's carbon has no sink in the model's main runs, so any that stays shuts the face, and limits the growth by assumption. A lack of deposition by the precursor alone, or a window's upper end, is therefore no sign that it's stable. In the other limit, if its carbon can also become graphite with no barrier, which may be too easy, the precursor alone first goes on depositing at 150 °C in rev-vdW-DF2. Only bare C atoms and chains become graphite, so any other fragments can jam the face, and delay that by over 100 K. Near or below the simulated amounts of CHC*, DFT's layers rebuild the face or react, so their saturation is unsure, and a real face may go on reacting.", "rev-vdW-DF2": 423.0, "r²SCAN+rVV10": 448.0, "optB88-vdW": 423.0}, {"member": "Rh(C2H4)2Cp", "note": "No temperature can be given in RPBE. The precursor's carbon has no sink in the model's main runs, so any that stays shuts the face, and limits the growth by assumption. A lack of deposition by the precursor alone, or a window's upper end, is therefore no sign that it's stable. In the other limit, if its carbon can also become graphite with no barrier, which may be too easy, the precursor alone first goes on depositing at 350 °C in rev-vdW-DF2. Only bare C atoms and chains become graphite, so any other fragments can jam the face, and delay that by over 100 K.", "rev-vdW-DF2": 623.0, "r²SCAN+rVV10": 648.0, "optB88-vdW": 648.0}, {"member": "Rh(CH2CHCH2)(CO)2", "note": "The precursor's carbon has no sink in the model's main runs, so any that stays shuts the face, and limits the growth by assumption. A lack of deposition by the precursor alone, or a window's upper end, is therefore no sign that it's stable. In the other limit, if its carbon can also become graphite with no barrier, which may be too easy, the precursor alone first goes on depositing at 200 °C in rev-vdW-DF2. Only bare C atoms and chains become graphite, so any other fragments can jam the face, and delay that by over 100 K.", "rev-vdW-DF2": 473.0, "r²SCAN+rVV10": 498.0, "optB88-vdW": 448.0, "RPBE": 448.0}, {"member": "Rh(CH2CHCH2)3", "note": "As the precursor lands, a ligand already lets go of much of its hold on the metal, so its binding includes that, and its first barriers aren't those of the whole molecule. Whether a search finds such a form is partly chance, and can make similar precursors' binding differ by over 2 eV. The precursor's carbon has no sink in the model's main runs, so any that stays shuts the face, and limits the growth by assumption. A lack of deposition by the precursor alone, or a window's upper end, is therefore no sign that it's stable. In the other limit, if its carbon can also become graphite with no barrier, which may be too easy, the precursor alone first goes on depositing at 175 °C in rev-vdW-DF2. Only bare C atoms and chains become graphite, so any other fragments can jam the face, and delay that by over 100 K.", "rev-vdW-DF2": 448.0, "r²SCAN+rVV10": 473.0, "optB88-vdW": 448.0, "RPBE": 423.0}, {"member": "Rh(CH2CHCHCH2)Cp", "note": "As the precursor lands, a ligand already lets go of much of its hold on the metal, so its binding includes that, and its first barriers aren't those of the whole molecule. Whether a search finds such a form is partly chance, and can make similar precursors' binding differ by over 2 eV. The precursor's carbon has no sink in the model's main runs, so any that stays shuts the face, and limits the growth by assumption. A lack of deposition by the precursor alone, or a window's upper end, is therefore no sign that it's stable. In the other limit, if its carbon can also become graphite with no barrier, which may be too easy, the precursor alone first goes on depositing at 450 °C in rev-vdW-DF2. Only bare C atoms and chains become graphite, so any other fragments can jam the face, and delay that by over 100 K.", "rev-vdW-DF2": 723.0, "r²SCAN+rVV10": 773.0, "optB88-vdW": 723.0, "RPBE": 648.0}, {"member": "Rh(EtCp)(CO)2", "note": "With shared crowding, 498 K. The precursor's carbon has no sink in the model's main runs, so any that stays shuts the face, and limits the growth by assumption. A lack of deposition by the precursor alone, or a window's upper end, is therefore no sign that it's stable. In the other limit, if its carbon can also become graphite with no barrier, which may be too easy, the precursor alone first goes on depositing at 325 °C in rev-vdW-DF2. Only bare C atoms and chains become graphite, so any other fragments can jam the face, and delay that by over 100 K.", "rev-vdW-DF2": 598.0, "r²SCAN+rVV10": 648.0, "optB88-vdW": 498.0, "RPBE": 348.0}, {"member": "Rh(EtCp)(chd)", "note": "No temperature can be given in RPBE. The precursor's carbon has no sink in the model's main runs, so any that stays shuts the face, and limits the growth by assumption. A lack of deposition by the precursor alone, or a window's upper end, is therefore no sign that it's stable. In the other limit, if its carbon can also become graphite with no barrier, which may be too easy, the precursor alone first goes on depositing at 325 °C in rev-vdW-DF2. Only bare C atoms and chains become graphite, so any other fragments can jam the face, and delay that by over 100 K.", "rev-vdW-DF2": 598.0, "r²SCAN+rVV10": 623.0, "optB88-vdW": 598.0}, {"member": "Rh(EtCp)(cod)", "note": "No temperature can be given in RPBE. The precursor's carbon has no sink in the model's main runs, so any that stays shuts the face, and limits the growth by assumption. A lack of deposition by the precursor alone, or a window's upper end, is therefore no sign that it's stable. In the other limit, if its carbon can also become graphite with no barrier, which may be too easy, the precursor alone first goes on depositing at 325 °C in rev-vdW-DF2. Only bare C atoms and chains become graphite, so any other fragments can jam the face, and delay that by over 100 K.", "rev-vdW-DF2": 598.0, "r²SCAN+rVV10": 623.0, "optB88-vdW": 623.0}, {"member": "Rh(Me-amd)(CO)2", "note": "The precursor's carbon has no sink in the model's main runs, so any that stays shuts the face, and limits the growth by assumption. A lack of deposition by the precursor alone, or a window's upper end, is therefore no sign that it's stable. In the other limit, if its carbon can also become graphite with no barrier, which may be too easy, the precursor alone first goes on depositing at 275 °C in rev-vdW-DF2. Only bare C atoms and chains become graphite, so any other fragments can jam the face, and delay that by over 100 K.", "rev-vdW-DF2": 548.0, "r²SCAN+rVV10": 573.0, "optB88-vdW": 548.0, "RPBE": 373.0}, {"member": "Rh(MeCp)(chd)", "note": "No temperature can be given in RPBE. The precursor's carbon has no sink in the model's main runs, so any that stays shuts the face, and limits the growth by assumption. A lack of deposition by the precursor alone, or a window's upper end, is therefore no sign that it's stable. In the other limit, if its carbon can also become graphite with no barrier, which may be too easy, the precursor alone first goes on depositing at 375 °C in rev-vdW-DF2. Only bare C atoms and chains become graphite, so any other fragments can jam the face, and delay that by over 100 K.", "rev-vdW-DF2": 648.0, "r²SCAN+rVV10": 673.0, "optB88-vdW": 648.0}, {"member": "Rh(acac)(CO)2", "note": "The precursor's carbon has no sink in the model's main runs, so any that stays shuts the face, and limits the growth by assumption. A lack of deposition by the precursor alone, or a window's upper end, is therefore no sign that it's stable. In the other limit, if its carbon can also become graphite with no barrier, which may be too easy, the precursor alone first goes on depositing at 150 °C in rev-vdW-DF2. Only bare C atoms and chains become graphite, so any other fragments can jam the face, and delay that by over 100 K. Near or below the simulated amounts of CHC*, DFT's layers rebuild the face or react, so their saturation is unsure, and a real face may go on reacting.", "rev-vdW-DF2": 423.0, "r²SCAN+rVV10": 448.0, "optB88-vdW": 423.0, "RPBE": 423.0}, {"member": "Rh(acac)(cod)", "note": "No temperature can be given in RPBE. The precursor's carbon has no sink in the model's main runs, so any that stays shuts the face, and limits the growth by assumption. A lack of deposition by the precursor alone, or a window's upper end, is therefore no sign that it's stable. In the other limit, if its carbon can also become graphite with no barrier, which may be too easy, the precursor alone first goes on depositing at 375 °C in rev-vdW-DF2. Only bare C atoms and chains become graphite, so any other fragments can jam the face, and delay that by over 100 K.", "rev-vdW-DF2": 648.0, "r²SCAN+rVV10": 673.0, "optB88-vdW": 723.0}, {"member": "Rh(acac)3", "note": "No temperature can be given in RPBE. The precursor's carbon has no sink in the model's main runs, so any that stays shuts the face, and limits the growth by assumption. A lack of deposition by the precursor alone, or a window's upper end, is therefore no sign that it's stable. In the other limit, if its carbon can also become graphite with no barrier, which may be too easy, the precursor alone first goes on depositing at 225 °C in rev-vdW-DF2. Only bare C atoms and chains become graphite, so any other fragments can jam the face, and delay that by over 100 K.", "rev-vdW-DF2": 498.0, "r²SCAN+rVV10": 498.0, "optB88-vdW": 473.0}, {"member": "Rh(cod)Cp", "note": "No temperature can be given in RPBE. The precursor's carbon has no sink in the model's main runs, so any that stays shuts the face, and limits the growth by assumption. A lack of deposition by the precursor alone, or a window's upper end, is therefore no sign that it's stable. In the other limit, if its carbon can also become graphite with no barrier, which may be too easy, the precursor alone first goes on depositing at 375 °C in rev-vdW-DF2. Only bare C atoms and chains become graphite, so any other fragments can jam the face, and delay that by over 100 K.", "rev-vdW-DF2": 648.0, "r²SCAN+rVV10": 673.0, "optB88-vdW": 673.0}, {"member": "Rh(hfac)(CO)2", "note": "No temperature can be given in rev-vdW-DF2, r²SCAN+rVV10, optB88-vdW and RPBE. The precursor's carbon has no sink in the model's main runs, so any that stays shuts the face, and limits the growth by assumption. A lack of deposition by the precursor alone, or a window's upper end, is therefore no sign that it's stable. In the other limit, if its carbon can also become graphite with no barrier, which may be too easy, the precursor alone still stops up to 650 °C in rev-vdW-DF2. Other residues, or fragments that don't reach bare C, can still shut the face, so that is no sign of stability either."}, {"member": "RhCp(CO)2", "note": "The precursor's carbon has no sink in the model's main runs, so any that stays shuts the face, and limits the growth by assumption. A lack of deposition by the precursor alone, or a window's upper end, is therefore no sign that it's stable. In the other limit, if its carbon can also become graphite with no barrier, which may be too easy, the precursor alone first goes on depositing at 400 °C in rev-vdW-DF2. Only bare C atoms and chains become graphite, so any other fragments can jam the face, and delay that by over 100 K.", "rev-vdW-DF2": 673.0, "r²SCAN+rVV10": 673.0, "optB88-vdW": 673.0, "RPBE": 598.0}, {"member": "RhH(CO)4", "note": "Perhaps lower in optB88-vdW and RPBE. The precursor's carbon has no sink in the model's main runs, so any that stays shuts the face, and limits the growth by assumption. A lack of deposition by the precursor alone, or a window's upper end, is therefore no sign that it's stable. In the other limit, if its carbon can also become graphite with no barrier, which may be too easy, the precursor alone first goes on depositing at 75 °C in rev-vdW-DF2. Only bare C atoms and chains become graphite, so any other fragments can jam the face, and delay that by over 100 K.", "rev-vdW-DF2": 348.0, "r²SCAN+rVV10": 373.0}, {"member": "[RhCl(CO)2]2", "note": "The precursor's carbon has no sink in the model's main runs, so any that stays shuts the face, and limits the growth by assumption. A lack of deposition by the precursor alone, or a window's upper end, is therefore no sign that it's stable. In the other limit, if its carbon can also become graphite with no barrier, which may be too easy, the precursor alone first goes on depositing at 250 °C in rev-vdW-DF2. Only bare C atoms and chains become graphite, so any other fragments can jam the face, and delay that by over 100 K. RhCl3 (which is assumed to be as volatile as RhI3) leaves as fast as its vapour pressure in the model allows at 475 to 650 °C in rev-vdW-DF2; 550 to 650 °C in r²SCAN+rVV10; 525 to 650 °C in optB88-vdW. That rate is an upper bound, and the pressure can be several powers of ten off, so any etching, onset or end of growth there is unsure.", "rev-vdW-DF2": 523.0, "r²SCAN+rVV10": 573.0, "optB88-vdW": 523.0, "RPBE": 423.0}]}, {"quantity": "the width of the film's window of self-limited growth up to 400 °C, in K (25 for each temperature in it)", "methods_and_checks": ["Our own mean-field simulations of thermal ALD on one face of the film, every 25 °C from 50 to 650 °C, with rate constants from plane-wave DFT: rev-vdW-DF2's structures and vibrations, and each functional's single points. Doses are 10 Pa of the precursor for 2 s and 100 Pa of each co-reactant for 10 s. optB88-vdW is close kin to rev-vdW-DF2, and RPBE has no dispersion, which can give a molecule a false barrier to landing. The model has only the film's own surface and buries free carbon only where a quantity says so, so it can miss the decomposition that ends a real window. It assumes that by-products never return, so that an uphill cycle can run, that a dose of Si or B limits itself, and that just one layer of a compound film can react in a cycle, and mixes freely. It also assumes that H and a co-reactant's own species don't crowd the precursor's, though in DFT's layers they do. Many windows rest on that, so a note gives rev-vdW-DF2's value with shared crowding where it differs. Each cycle has its own list of steps, whose choice can change a carbon-bearing precursor's growth hundreds of times, and decide whether there is any. A full layer can jam, since a step's products need their whole size in it, which can give a false lack of growth. Growth can be very sensitive to those sizes: making one residue 7% smaller cut one cycle's a hundredfold, and giving fragments that differ only in H their own sizes, in place of one, moved some onsets by over 200 K, in several functionals alike. Growth counts as the film's where it's near its composition, the precursor doesn't go on depositing with its residues, and no one foreign solid stays favoured, with over one atom a nm² of its foreign elements on the face, through all the doses (in unlimited growth, the precursor's) of the last cycle, or of most of the last ones where they swing. One usually is after some dose, so a real film may be impure. Growth doesn't count as self-limited where a longer dose of the precursor, or of a co-reactant with Al or Zn, was found to raise the deposit steeply, to several layers. All four functionals put every checked deposition from a halide, a carbonyl or RuO4 too far uphill, by about half of its enthalpy's mean size, so a lack of growth, or etching, may be false even where they agree. This model missed our pass mark against published processes (70% of each outcome right, and temperatures within 50 K, better than guessing their median and 75% in order). So did an earlier version, whose cases guided its changes. It ran at its own doses, on flat faces, and is fitted to no case, but wasn't built blind to any. Growth counted, self-limited or not, at any temperature that the paper tried, unless one foreign solid stayed favoured. The figures are rev-vdW-DF2's. Its new cases are too few for a pass. Of 6 processes that grew the metal, it grew it in 3, but all of those are just old cases with one more dose. In 6 that grew an oxide or a nitride, it grew no metal, but nothing else either. For 7 precursors, its temperatures of decomposition were a mean 219 K from the published ones (42% of the absolute temperature; +162 K with its sign), or 120 K (23%; +40 K) if their carbon can become graphite, against 85 K for guessing their median. Many of the published ones are only upper bounds, and one is disputed. On the old cases, which are no test of the changes, it grew the metal in 19 of the 24 that did (RPBE in 4, and rev-vdW-DF2 in 2 if every adsorbate crowds every other), and wrongly in 3 of the 11 that didn't. It was off by 78 K (16%; +58 K) in 18 lowest reported temperatures of growth, against 47 K for guessing, and by 267 K (50%; +255 K) in 8 of decomposition, or 126 K (24%; +37 K) with graphite, against 86 K. Temperatures outside 50 to 650 °C count as those ends, and without graphite 9 of the 15 precursors didn't decompose below 650 °C. Most of the processes that grew the metal burn the ligands of Ru, Rh or Ir, and none confirms the model's growth from a chloride, or of a silicide or an aluminide. The model also missed our pass mark on published processes for Co, Cu, Ni, Pt, W and four nitrides, with no silicide or aluminide among them. They were listed beforehand, but the model was then changed after runs on closely related cycles, and a few weren't calculated. In rev-vdW-DF2 it grew the metal in 13 of 15 that did (7 if every adsorbate crowds every other, and 4 in RPBE), though two of those were only a Cu precursor's own decomposition. The count stayed at 13 until more of nitrogen's steps were added, which made it 14, but that came after these results had been seen, so the gain is no test. It grew the metal in just 2 of 12 more that had been set aside as poorer tests. It grew a conducting nitride in 2 of 10 that did, and only from 450 °C. Of 28 that gave an oxide, another nitride or nothing, it wrongly grew the conductor in 11 (4 with that crowding), and nothing in 14. With O₂ or O₃ as the only co-reactant, all 12 processes of Co, Cu, Ni and W really gave oxides, but it gave the metal in 7. It was off by a mean 122 K (23% of the absolute temperature; +89 K with its sign) in 11 lowest reported temperatures of growth, most of all on the nitrides, against 79 K for guessing their median. In 11 temperatures of decomposition, many only bounds and none on Cu or Ni, it was off by 264 K (51%; +264 K), or 135 K (26%; +84 K) with graphite, against 66 K. Those figures count as 650 °C the 2 that didn't grow below that, and the 7 that didn't decompose (1 with graphite)."], "members": [{"member": "Rh(C2H4)2(acac)", "note": "The precursor's carbon has no sink in the model's main runs, so any that stays shuts the face, and limits the growth by assumption. A lack of deposition by the precursor alone, or a window's upper end, is therefore no sign that it's stable. In the other limit, if its carbon can also become graphite with no barrier, which may be too easy, the precursor alone first goes on depositing at 150 °C in rev-vdW-DF2. Only bare C atoms and chains become graphite, so any other fragments can jam the face, and delay that by over 100 K. Near or below the simulated amounts of CHC*, DFT's layers rebuild the face or react, so their saturation is unsure, and a real face may go on reacting.", "rev-vdW-DF2": 0.0, "optB88-vdW": 0.0, "RPBE": 0.0}, {"member": "Rh(C2H4)2Cp", "note": "The precursor's carbon has no sink in the model's main runs, so any that stays shuts the face, and limits the growth by assumption. A lack of deposition by the precursor alone, or a window's upper end, is therefore no sign that it's stable. In the other limit, if its carbon can also become graphite with no barrier, which may be too easy, the precursor alone first goes on depositing at 350 °C in rev-vdW-DF2. Only bare C atoms and chains become graphite, so any other fragments can jam the face, and delay that by over 100 K.", "rev-vdW-DF2": 0.0, "optB88-vdW": 0.0, "RPBE": 0.0}, {"member": "Rh(CH2CHCH2)(CO)2", "note": "The precursor's carbon has no sink in the model's main runs, so any that stays shuts the face, and limits the growth by assumption. A lack of deposition by the precursor alone, or a window's upper end, is therefore no sign that it's stable. In the other limit, if its carbon can also become graphite with no barrier, which may be too easy, the precursor alone first goes on depositing at 200 °C in rev-vdW-DF2. Only bare C atoms and chains become graphite, so any other fragments can jam the face, and delay that by over 100 K.", "rev-vdW-DF2": 0.0, "optB88-vdW": 0.0, "RPBE": 0.0}, {"member": "Rh(CH2CHCH2)3", "note": "As the precursor lands, a ligand already lets go of much of its hold on the metal, so its binding includes that, and its first barriers aren't those of the whole molecule. Whether a search finds such a form is partly chance, and can make similar precursors' binding differ by over 2 eV. The precursor's carbon has no sink in the model's main runs, so any that stays shuts the face, and limits the growth by assumption. A lack of deposition by the precursor alone, or a window's upper end, is therefore no sign that it's stable. In the other limit, if its carbon can also become graphite with no barrier, which may be too easy, the precursor alone first goes on depositing at 175 °C in rev-vdW-DF2. Only bare C atoms and chains become graphite, so any other fragments can jam the face, and delay that by over 100 K.", "rev-vdW-DF2": 0.0, "optB88-vdW": 0.0, "RPBE": 0.0}, {"member": "Rh(CH2CHCHCH2)Cp", "note": "As the precursor lands, a ligand already lets go of much of its hold on the metal, so its binding includes that, and its first barriers aren't those of the whole molecule. Whether a search finds such a form is partly chance, and can make similar precursors' binding differ by over 2 eV. The precursor's carbon has no sink in the model's main runs, so any that stays shuts the face, and limits the growth by assumption. A lack of deposition by the precursor alone, or a window's upper end, is therefore no sign that it's stable. In the other limit, if its carbon can also become graphite with no barrier, which may be too easy, the precursor alone first goes on depositing at 450 °C in rev-vdW-DF2. Only bare C atoms and chains become graphite, so any other fragments can jam the face, and delay that by over 100 K.", "rev-vdW-DF2": 0.0, "optB88-vdW": 0.0, "RPBE": 0.0}, {"member": "Rh(EtCp)(CO)2", "note": "The precursor's carbon has no sink in the model's main runs, so any that stays shuts the face, and limits the growth by assumption. A lack of deposition by the precursor alone, or a window's upper end, is therefore no sign that it's stable. In the other limit, if its carbon can also become graphite with no barrier, which may be too easy, the precursor alone first goes on depositing at 325 °C in rev-vdW-DF2. Only bare C atoms and chains become graphite, so any other fragments can jam the face, and delay that by over 100 K. Growth counts as self-limited at 125 °C in RPBE, though it's unlimited at a lower temperature. Only thresholds tell the two apart, so it may still rise in step with the dose.", "rev-vdW-DF2": 0.0, "optB88-vdW": 0.0, "RPBE": 0.0}, {"member": "Rh(EtCp)(chd)", "note": "The precursor's carbon has no sink in the model's main runs, so any that stays shuts the face, and limits the growth by assumption. A lack of deposition by the precursor alone, or a window's upper end, is therefore no sign that it's stable. In the other limit, if its carbon can also become graphite with no barrier, which may be too easy, the precursor alone first goes on depositing at 325 °C in rev-vdW-DF2. Only bare C atoms and chains become graphite, so any other fragments can jam the face, and delay that by over 100 K.", "rev-vdW-DF2": 0.0, "optB88-vdW": 0.0, "RPBE": 0.0}, {"member": "Rh(EtCp)(cod)", "note": "The precursor's carbon has no sink in the model's main runs, so any that stays shuts the face, and limits the growth by assumption. A lack of deposition by the precursor alone, or a window's upper end, is therefore no sign that it's stable. In the other limit, if its carbon can also become graphite with no barrier, which may be too easy, the precursor alone first goes on depositing at 325 °C in rev-vdW-DF2. Only bare C atoms and chains become graphite, so any other fragments can jam the face, and delay that by over 100 K.", "rev-vdW-DF2": 0.0, "optB88-vdW": 0.0, "RPBE": 0.0}, {"member": "Rh(Me-amd)(CO)2", "note": "The precursor's carbon has no sink in the model's main runs, so any that stays shuts the face, and limits the growth by assumption. A lack of deposition by the precursor alone, or a window's upper end, is therefore no sign that it's stable. In the other limit, if its carbon can also become graphite with no barrier, which may be too easy, the precursor alone first goes on depositing at 275 °C in rev-vdW-DF2. Only bare C atoms and chains become graphite, so any other fragments can jam the face, and delay that by over 100 K. Growth counts as self-limited at 150 to 375 °C in RPBE, though it's unlimited at a lower temperature. Only thresholds tell the two apart, so it may still rise in step with the dose.", "rev-vdW-DF2": 0.0, "optB88-vdW": 0.0, "RPBE": 0.0}, {"member": "Rh(MeCp)(chd)", "note": "The precursor's carbon has no sink in the model's main runs, so any that stays shuts the face, and limits the growth by assumption. A lack of deposition by the precursor alone, or a window's upper end, is therefore no sign that it's stable. In the other limit, if its carbon can also become graphite with no barrier, which may be too easy, the precursor alone first goes on depositing at 375 °C in rev-vdW-DF2. Only bare C atoms and chains become graphite, so any other fragments can jam the face, and delay that by over 100 K.", "rev-vdW-DF2": 0.0, "optB88-vdW": 0.0, "RPBE": 0.0}, {"member": "Rh(acac)(CO)2", "note": "The precursor's carbon has no sink in the model's main runs, so any that stays shuts the face, and limits the growth by assumption. A lack of deposition by the precursor alone, or a window's upper end, is therefore no sign that it's stable. In the other limit, if its carbon can also become graphite with no barrier, which may be too easy, the precursor alone first goes on depositing at 150 °C in rev-vdW-DF2. Only bare C atoms and chains become graphite, so any other fragments can jam the face, and delay that by over 100 K. Near or below the simulated amounts of CHC*, DFT's layers rebuild the face or react, so their saturation is unsure, and a real face may go on reacting.", "rev-vdW-DF2": 0.0, "optB88-vdW": 0.0, "RPBE": 0.0}, {"member": "Rh(acac)(cod)", "note": "The precursor's carbon has no sink in the model's main runs, so any that stays shuts the face, and limits the growth by assumption. A lack of deposition by the precursor alone, or a window's upper end, is therefore no sign that it's stable. In the other limit, if its carbon can also become graphite with no barrier, which may be too easy, the precursor alone first goes on depositing at 375 °C in rev-vdW-DF2. Only bare C atoms and chains become graphite, so any other fragments can jam the face, and delay that by over 100 K.", "rev-vdW-DF2": 0.0, "optB88-vdW": 0.0, "RPBE": 0.0}, {"member": "Rh(acac)3", "note": "The precursor's carbon has no sink in the model's main runs, so any that stays shuts the face, and limits the growth by assumption. A lack of deposition by the precursor alone, or a window's upper end, is therefore no sign that it's stable. In the other limit, if its carbon can also become graphite with no barrier, which may be too easy, the precursor alone first goes on depositing at 225 °C in rev-vdW-DF2. Only bare C atoms and chains become graphite, so any other fragments can jam the face, and delay that by over 100 K.", "rev-vdW-DF2": 0.0, "optB88-vdW": 0.0, "RPBE": 0.0}, {"member": "Rh(cod)Cp", "note": "The precursor's carbon has no sink in the model's main runs, so any that stays shuts the face, and limits the growth by assumption. A lack of deposition by the precursor alone, or a window's upper end, is therefore no sign that it's stable. In the other limit, if its carbon can also become graphite with no barrier, which may be too easy, the precursor alone first goes on depositing at 375 °C in rev-vdW-DF2. Only bare C atoms and chains become graphite, so any other fragments can jam the face, and delay that by over 100 K.", "rev-vdW-DF2": 0.0, "optB88-vdW": 0.0, "RPBE": 0.0}, {"member": "Rh(hfac)(CO)2", "note": "The precursor's carbon has no sink in the model's main runs, so any that stays shuts the face, and limits the growth by assumption. A lack of deposition by the precursor alone, or a window's upper end, is therefore no sign that it's stable. In the other limit, if its carbon can also become graphite with no barrier, which may be too easy, the precursor alone still stops up to 650 °C in rev-vdW-DF2. Other residues, or fragments that don't reach bare C, can still shut the face, so that is no sign of stability either.", "rev-vdW-DF2": 0.0, "optB88-vdW": 0.0, "RPBE": 0.0}, {"member": "RhCl3", "note": "In rev-vdW-DF2, if it is as volatile as RhI3, RhCl3's dose is over 10,000 times its vapour pressure at 50 to 575 °C, so it would probably just condense there. The model doesn't let it, so any growth there may be false.", "rev-vdW-DF2": 0.0, "optB88-vdW": 0.0, "RPBE": 0.0}, {"member": "RhCp(CO)2", "note": "The precursor's carbon has no sink in the model's main runs, so any that stays shuts the face, and limits the growth by assumption. A lack of deposition by the precursor alone, or a window's upper end, is therefore no sign that it's stable. In the other limit, if its carbon can also become graphite with no barrier, which may be too easy, the precursor alone first goes on depositing at 400 °C in rev-vdW-DF2. Only bare C atoms and chains become graphite, so any other fragments can jam the face, and delay that by over 100 K.", "rev-vdW-DF2": 0.0, "optB88-vdW": 0.0, "RPBE": 0.0}, {"member": "RhF6", "note": "At 125 °C rev-vdW-DF2 favours solid RhF3 after RhF6, by 0.58 eV an atom; and C after CH3CH2OH, by 0.79 eV an atom. The model keeps such atoms on top, for another dose to remove, so a real film may be less pure, or that solid. RhF4 or RhF5 leaves as fast as its vapour pressure in the model allows at 75 to 125 °C in rev-vdW-DF2; 150 to 200 °C in r²SCAN+rVV10; 125 to 175 °C in optB88-vdW. That rate is an upper bound, and the pressure can be several powers of ten off, so any etching, onset or end of growth there is unsure. Up to 400 °C the film is etched as RhF4 in only some functionals (350 to 375 °C in RPBE), so that may be their error. Up to 400 °C the film is etched as RhF5 in only some functionals (400 °C in RPBE), so that may be their error. Near or below the simulated amounts of F*, DFT's layers rebuild the face or react, so their saturation is unsure, and a real face may go on reacting.", "rev-vdW-DF2": 25.0, "optB88-vdW": 25.0, "RPBE": 50.0}, {"member": "RhH(CO)4", "note": "The precursor's carbon has no sink in the model's main runs, so any that stays shuts the face, and limits the growth by assumption. A lack of deposition by the precursor alone, or a window's upper end, is therefore no sign that it's stable. In the other limit, if its carbon can also become graphite with no barrier, which may be too easy, the precursor alone first goes on depositing at 75 °C in rev-vdW-DF2. Only bare C atoms and chains become graphite, so any other fragments can jam the face, and delay that by over 100 K.", "rev-vdW-DF2": 0.0, "optB88-vdW": 0.0, "RPBE": 0.0}, {"member": "RhH(PF3)4", "rev-vdW-DF2": 0.0, "optB88-vdW": 0.0, "RPBE": 0.0}, {"member": "[RhCl(CO)2]2", "note": "The precursor's carbon has no sink in the model's main runs, so any that stays shuts the face, and limits the growth by assumption. A lack of deposition by the precursor alone, or a window's upper end, is therefore no sign that it's stable. In the other limit, if its carbon can also become graphite with no barrier, which may be too easy, the precursor alone first goes on depositing at 250 °C in rev-vdW-DF2. Only bare C atoms and chains become graphite, so any other fragments can jam the face, and delay that by over 100 K. RhCl3 (which is assumed to be as volatile as RhI3) leaves as fast as its vapour pressure in the model allows at 475 to 650 °C in rev-vdW-DF2; 550 to 650 °C in r²SCAN+rVV10; 525 to 650 °C in optB88-vdW. That rate is an upper bound, and the pressure can be several powers of ten off, so any etching, onset or end of growth there is unsure. At 250 °C in rev-vdW-DF2; 300 to 325 °C in r²SCAN+rVV10; 250 to 275 °C in optB88-vdW the face grows under a layer of RhCl3*, whose volatility is assumed and whose size is rough, so that growth may be false.", "rev-vdW-DF2": 0.0, "optB88-vdW": 0.0, "RPBE": 0.0}, {"member": "[RhCl(PF3)2]2", "note": "RhCl3 (which is assumed to be as volatile as RhI3) leaves as fast as its vapour pressure in the model allows at 550 to 625 °C in r²SCAN+rVV10; 525 °C in optB88-vdW. That rate is an upper bound, and the pressure can be several powers of ten off, so any etching, onset or end of growth there is unsure.", "rev-vdW-DF2": 0.0, "optB88-vdW": 0.0, "RPBE": 0.0}]}]}